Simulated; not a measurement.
{"property": "local vibrational modes of a defect", "host": "wurtzite GaN", "formula": "GaN", "defect": "Li on a site of Ga", "symbol": "Li_Ga", "charge": "0", "space_group_of_the_host": "P6_3mc", "series": ["Local modes of an atom on a site of Ga in wurtzite GaN", "Local modes of Li_Ga in wurtzite GaN, by charge", "Local modes of Li_Ga(0) across hosts"], "method": "Every value is calculated by DFT, and not measured, in the plane-wave PAW program VASP 6.6.1, and is in the meta-GGA r²SCAN unless it's under another method's name. The cell has 72 sites, on the lattice of r²SCAN in our DFT code, with one mean-value k-point, a cutoff of 500 eV and the PAW files Ga_d_GW, Li_sv_GW and N_GW_new. Each run began with a rough one in PBEsol. The form and spin that it starts from were the lowest at this charge in HSE06, in a search of many sites, shapes and spins in our DFT code, on an earlier build, in which this charge is stable for some Fermi levels. That leaves out states whose carrier spreads into the host's bands. Such a search misses a lower form in about 4% of cases. r²SCAN relaxed that start, and moved the light atom (Li#1) by ±0.02 Å along three axes. The other force constants began as the perfect supercell's in r²SCAN, with guessed springs for new bonds. Those that a local mode needs were then calculated, by further moves along it, until at least 95% of it lay along calculated moves. That analysis is by our own code. To compare methods, the screened hybrid HSE06 and the GGAs PBEsol and RPBE were each set to relax the defect in that cell, and to move it there along the highest of those modes, up to three (only the highest of a degenerate set), allowing for a small change in their shape. All keep that one lattice. Each method's own would change its values. There is no dispersion term, spin–orbit coupling, temperature or zero-point expansion of the lattice.", "lab_check": "For modes of heavier atoms, r²SCAN passed a check against 45 measured lines in semiconductors, with none in an oxide. It found no mode for one. Its harmonic values of the rest were 2.0% off on average and 9% at worst, and its changes between defects in one host were 8% off, with the right sign in 269 of the 270 that were over 3%. HSE06 was about 2% off, and PBEsol and RPBE 3 to 4% too low. Over both H and heavier atoms, 45 isotope shifts were 4.6% off. Most of the measured lines were read in abstracts, reviews and tables, and no mode in a gap of the host's bands was among them.", "known_error": "In 95 defects in oxides, nitrides and other crystals with wide gaps, a cell of about twice this size changed local modes by 0.5% on average and 2.6% at most, but for one that relaxed otherwise. A 2×2×2 k-mesh changed those of about 120 defects by 0.2% on average and 3% at most. Harder PAW files at 950 eV changed 115 defects' modes by 0.5% on average and 7% at most. Moving every atom changed three defects' by at most 0.2%. A mode near a band's edge can count as local in one cell and not in another, and one can be missed if it's weakly localised, above all in a gap, or if it lies mostly on a displaced neighbour. Under 1,000 cm⁻¹ HSE06's values, which come from its forces, are now and then rough. ", "definitions": "A local mode here lies outside the perfect crystal's phonon bands (over 1% above their top, or in a gap and 2.5% clear of them), and has at least 30% of its kinetic energy on the light atoms and their neighbours. The defect's other atoms may have modes of their own, which are given apart, and only where they were calculated and lie over 2% above the bands. The point group is that of the atoms within about 3 Å of the defect, to 0.05 Å. Modes that it makes degenerate are given as one, at their mean, since the cell's shape and its k-points can split them, and can lower the point group too. Wavenumbers are harmonic unless they're called anharmonic, and are for each element's commonest isotope. Whether a mode shows in infrared absorption or Raman scattering isn't calculated. A light atom's force constants and own wavenumbers are with every other atom held, along its three principal axes, and aren't lines of a spectrum. Its quartiles are those of the wavenumbers among which its kinetic energy along that axis is shared once all atoms move. Inside the host's bands these are rough, since they rest mostly on the perfect crystal's force constants, and are no sharp lines. A small v is a vacancy.", "notes": ["HSE06 has no values, as by our test it relaxed to another structure, or put the unpaired electrons elsewhere.", "r²SCAN on a shifted 2×2×2 k-mesh has no values, as its electrons didn't keep one state with a gap."], "structure_in_r²SCAN": {"shape": "One Li lies on a 4-fold site of Ga, with 4 N at 1.95 to 2.16 Å.", "point_group": "Cs, but within 0.15 Å of C3v", "atoms_Å": {"Li#1": "0.000 0.000 0.000", "N#2": "-0.058 1.859 -0.579", "N#3": "1.606 -1.014 -0.584", "N#4": "-1.738 -1.017 -0.605", "N#5": "-0.050 -0.047 2.158", "Ga#6": "1.524 2.696 0.061", "Ga#7": "-0.053 1.794 -2.486", "Ga#8": "-0.052 1.815 2.638"}, "largest_force_left_eV/Å": 0.007}, "electrons_in_r²SCAN": {"net_spin_μB": 2, "moments_in_the_atoms'_spheres_μB": {"N#2": 0.09, "N#3": 0.16, "N#4": 0.32, "N#5": 0.37}, "least_gap_within_one_spin_at_the_k_point_eV": 0.31, "energies_of_other_net_spins_above_it_unrelaxed_eV": {"0 μB, with every electron paired (opposed spins weren't tried, and may lie lower)": 0.29, "4 μB": 3.63}}, "top_of_the_host's_phonon_bands_in_r²SCAN": "742 cm⁻¹, from the force constants of a perfect cell of 156 sites. Those lack the long-range field of the longest longitudinal optical waves, which may lie higher, or in a gap. Without that field a gap among the optical bands can also close, and a mode in it then isn't listed.", "local_modes": [{"r²SCAN_wavenumber_cm⁻¹": 486, "degeneracy": 1, "lies": "in the gap between the host's phonon bands, from 342 to 538 cm⁻¹", "motion": "It mainly stretches N#3–Li#1.", "shares_of_its_kinetic_energy": {"N#3": 0.54, "N#2": 0.14, "Li#1": 0.13}, "moves_for_a_longest_of_1": {"Li#1": "-0.61 0.15 0.26", "N#2": "0.05 0.46 -0.20", "N#3": "0.83 -0.38 -0.41", "N#4": "-0.13 -0.09 -0.03", "N#5": "-0.01 -0.03 0.18"}, "changes_of_bonds_with_those_moves": {"Li#1–N#2": 0.4, "Li#1–N#3": 1.63, "Li#1–N#4": -0.19}, "isotopes_in_r²SCAN": [{"change": "⁶Li in place of ⁷Li at Li#1", "wavenumber_cm⁻¹": 493, "shift_cm⁻¹": 6.4}, {"change": "¹⁵N in place of ¹⁴N at N#3", "wavenumber_cm⁻¹": 477, "shift_cm⁻¹": -8.8}], "by_method_cm⁻¹": {"r²SCAN": 486, "PBEsol": 461, "RPBE": 490}, "methods'_range_as_%_of_their_mean": 6.0}, {"r²SCAN_wavenumber_cm⁻¹": 448, "degeneracy": 1, "lies": "in the gap between the host's phonon bands, from 342 to 538 cm⁻¹", "motion": "It mainly stretches N#4–Li#1.", "shares_of_its_kinetic_energy": {"N#4": 0.53, "Li#1": 0.2, "N#5": 0.06, "N#2": 0.02}, "moves_for_a_longest_of_1": {"Li#1": "0.77 0.37 -0.12", "N#2": "0.00 0.19 -0.07", "N#3": "-0.11 0.06 0.06", "N#4": "-0.82 -0.43 -0.37", "N#5": "0.01 0.01 0.34"}, "changes_of_bonds_with_those_moves": {"Li#1–N#2": -0.16, "Li#1–N#3": -0.6, "Li#1–N#4": 1.77, "Li#1–N#5": 0.48}, "isotopes_in_r²SCAN": [{"change": "⁶Li in place of ⁷Li at Li#1", "wavenumber_cm⁻¹": 456, "shift_cm⁻¹": 7.8}, {"change": "¹⁵N in place of ¹⁴N at N#4", "wavenumber_cm⁻¹": 440, "shift_cm⁻¹": -7.5}], "by_method_cm⁻¹": {"r²SCAN": 448, "PBEsol": 446, "RPBE": 473}, "methods'_range_as_%_of_their_mean": 5.9}, {"r²SCAN_wavenumber_cm⁻¹": 418, "degeneracy": 1, "lies": "in the gap between the host's phonon bands, from 342 to 538 cm⁻¹", "motion": "It's mostly a motion of other atoms, with under a tenth of its kinetic energy on Li#1.", "shares_of_its_kinetic_energy": {"N#5": 0.63, "N#4": 0.08, "Ga#8": 0.06, "Li#1": 0.05}, "moves_for_a_longest_of_1": {"Li#1": "-0.01 0.01 -0.40", "N#3": "-0.07 0.03 0.03", "N#4": "0.30 0.16 0.13", "N#5": "0.00 0.02 1.00", "Ga#8": "0.00 -0.12 -0.07"}, "changes_of_bonds_with_those_moves": {"Li#1–N#2": -0.13, "Li#1–N#3": -0.18, "Li#1–N#4": -0.48, "Li#1–N#5": 1.4}, "isotopes_in_r²SCAN": [{"change": "⁶Li in place of ⁷Li at Li#1", "wavenumber_cm⁻¹": 420, "shift_cm⁻¹": 2.2}, {"change": "¹⁵N in place of ¹⁴N at N#5", "wavenumber_cm⁻¹": 409, "shift_cm⁻¹": -8.9}], "by_method_cm⁻¹": {"r²SCAN": 418, "PBEsol": 425, "RPBE": 452}, "methods'_range_as_%_of_their_mean": 8.0}, {"r²SCAN_wavenumber_cm⁻¹": 384, "degeneracy": 1, "lies": "in the gap between the host's phonon bands, from 342 to 538 cm⁻¹", "shares_of_its_kinetic_energy": {"Li#1": 0.38, "N#2": 0.17, "N#4": 0.09, "Ga#6": 0.08, "Ga#7": 0.07, "N#5": 0.03}, "moves_for_a_longest_of_1": {"Li#1": "-0.36 -0.87 0.33", "N#2": "-0.03 -0.43 0.18", "N#3": "0.11 -0.08 -0.04", "N#4": "-0.28 -0.15 -0.12", "N#5": "0.00 0.01 0.20", "Ga#6": "0.10 0.10 0.02", "Ga#7": "0.01 0.04 -0.14"}, "changes_of_bonds_with_those_moves": {"Li#1–N#2": 0.45, "Li#1–N#4": -0.28, "Li#1–N#5": -0.15}, "direction_of_Li#1's_move": "71° from the c axis", "isotopes_in_r²SCAN": [{"change": "⁶Li in place of ⁷Li at Li#1", "wavenumber_cm⁻¹": 394, "shift_cm⁻¹": 10.1}]}, {"r²SCAN_wavenumber_cm⁻¹": 364, "degeneracy": 1, "lies": "in the gap between the host's phonon bands, from 342 to 538 cm⁻¹", "shares_of_its_kinetic_energy": {"Li#1": 0.54, "N#3": 0.13, "N#2": 0.03, "N#4": 0.02}, "moves_for_a_longest_of_1": {"Li#1": "-0.94 0.29 0.19", "N#2": "0.00 0.16 -0.06", "N#3": "-0.29 0.14 0.12", "N#4": "-0.12 -0.08 -0.05", "N#5": "0.01 -0.01 0.06"}, "changes_of_bonds_with_those_moves": {"Li#1–N#3": 0.62, "Li#1–N#4": -0.43, "Li#1–N#5": -0.15}, "direction_of_Li#1's_move": "79° from the c axis", "isotopes_in_r²SCAN": [{"change": "⁶Li in place of ⁷Li at Li#1", "wavenumber_cm⁻¹": 378, "shift_cm⁻¹": 14.2}, {"change": "¹⁵N in place of ¹⁴N at N#3", "wavenumber_cm⁻¹": 362, "shift_cm⁻¹": -1.7}]}], "light_atoms_in_r²SCAN": [{"atom": "Li#1", "neighbours_Å": {"N#2": 1.948, "N#3": 1.987, "N#4": 2.103, "N#5": 2.159}, "principal_axes": [{"axis": "0.15 -0.97 0.17", "force_constant_eV/Å²": 5.78, "own_wavenumber_cm⁻¹": 473, "quartiles_cm⁻¹": [380, 540, 540]}, {"axis": "0.96 0.10 -0.27", "force_constant_eV/Å²": 3.94, "own_wavenumber_cm⁻¹": 391, "quartiles_cm⁻¹": [360, 360, 450]}, {"axis": "0.25 0.20 0.95", "force_constant_eV/Å²": 2.63, "own_wavenumber_cm⁻¹": 320, "quartiles_cm⁻¹": [300, 320, 330]}]}], "bonds_by_method_Å": {"mean from Li#1 to N#2 and N#3": {"r²SCAN": 1.968, "PBEsol": 1.995, "RPBE": 1.968}}, "host_crystal": {"primitive_cell_Å": ["3.1839 0.0000 0.0000", "-1.5920 2.7574 0.0000", "0.0000 0.0000 5.1846"], "supercell_matrices": {"72 sites": [[-2, 1, 1], [2, -1, 1], [3, 3, 1]]}}, "run_times": ["r²SCAN relaxation, force constants and local modes, in VASP, in the small cell (72 atoms): 6,243 s on 16 vCPUs (AMD EPYC).", "HSE06 relaxation and displacements, in VASP, in the small cell (72 atoms): 7,976 s on 32 vCPUs (Intel Xeon).", "PBEsol relaxation and displacements, in VASP, in the small cell (72 atoms): 926 s on 16 vCPUs (Intel Xeon).", "RPBE relaxation and displacements, in VASP, in the small cell (72 atoms): 1,452 s on 16 vCPUs (AMD EPYC).", "r²SCAN relaxation and displacements, in VASP, in the small cell, on a 2×2×2 k-mesh (72 atoms): 4,842 s on 32 vCPUs (AMD EPYC).", "r²SCAN single point at another spin, in VASP, in the small cell, 2 runs (72 atoms): 153 to 267 s each on 16 vCPUs (AMD EPYC)."]}